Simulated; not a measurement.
{"series": "Paramagnetic Pd on a cation's site, where that cation's formal charge and the defect's charge add to +3, with S = 3/2", "what_changes": "the host or the site, and with them perhaps the atom that holds the spin", "about": "These values are gathered from the members' own records, and the series may have further members that aren't given here. A pair of members is compared in the methods that have both. The methods disagree on it if two put it in opposite orders, each by more than any stated margin, and it's otherwise too close to tell if one is within that margin. Signs are counted likewise. A percentage is null where the mean size is within the margin. Agreement between methods doesn't show that they're right.", "quantities": [{"quantity": "the isotropic hyperfine coupling of ¹⁰⁵Pd, in MHz", "methods_and_checks": ["These are calculated by DFT in VASP, in HSE06, a dielectric-dependent PBE0, r²SCAN and PBEsol, all at HSE06's static structure, with no spin–orbit coupling. Even in the hybrids, a small isotropic part can be off by tens of per cent or more for that reason, as each record's tests on radicals show. Each cell has one k-point. For the same spin density a coupling goes as 1/S. Against measured couplings, HSE06's median error in size was 7% for nuclei other than transition-metal guests' own, which passed our check, and 39% for those, which missed it: d³ and d⁵ ions were too small, and the d⁷ and d⁸ ions of Co, Ni and Cu too large."], "members": [{"member": "Pd_Al(0) in wurtzite AlN", "HSE06": 74.3, "DD-PBE0": 74.5, "r²SCAN": 67.3, "PBEsol": 34.7}, {"member": "Pd_Ga(0) in wurtzite GaN", "HSE06": 79.8, "DD-PBE0": 71.7, "r²SCAN": 71.7, "PBEsol": 37.4}, {"member": "Pd_Ga(0) in zinc-blende GaAs", "note": "another state is close", "HSE06": 35.1, "DD-PBE0": 22.8, "r²SCAN": 32.0, "PBEsol": 11.7}, {"member": "Pd_Ga(0) in zinc-blende GaP", "note": "another state is close", "HSE06": 39.6, "DD-PBE0": 28.9, "r²SCAN": 36.0, "PBEsol": 14.6}, {"member": "Pd_In(0) in zinc-blende InP", "note": "another state is close", "HSE06": 43.5, "DD-PBE0": 31.3, "r²SCAN": 39.0, "PBEsol": 16.2}, {"member": "Pd_Si(-1) in β-Si₃N₄", "note": "another state is close", "HSE06": 62.3, "DD-PBE0": 64.1, "r²SCAN": 59.4, "PBEsol": 27.0}, {"member": "Pd_Zn(+1) in wurtzite ZnO", "HSE06": 99.7, "DD-PBE0": 97.6, "r²SCAN": 87.8, "PBEsol": 46.7}], "agreement": {"margin": 1.0, "all methods": {"on_each_member's_sign": {"agree": 7, "disagree": 0}, "on_each_pair's_order": {"agree": 20, "disagree": 1}}, "DD-PBE0 against HSE06": {"on_each_member's_sign": {"agree": 7, "disagree": 0}, "on_each_pair's_order": {"agree": 20, "disagree": 1}, "mean_difference": -6.2, "mean_absolute_difference_as_percent_of_the_mean_size": 10.9, "mean_absolute_difference_in_changes_between_members_as_percent_of_their_mean_size": 24.8}, "r²SCAN against HSE06": {"on_each_member's_sign": {"agree": 7, "disagree": 0}, "on_each_pair's_order": {"agree": 21, "disagree": 0}, "mean_difference": -5.87, "mean_absolute_difference_as_percent_of_the_mean_size": 9.5, "mean_absolute_difference_in_changes_between_members_as_percent_of_their_mean_size": 13.2}, "PBEsol against HSE06": {"on_each_member's_sign": {"agree": 7, "disagree": 0}, "on_each_pair's_order": {"agree": 21, "disagree": 0}, "mean_difference": -35.1, "mean_absolute_difference_as_percent_of_the_mean_size": 56.6, "mean_absolute_difference_in_changes_between_members_as_percent_of_their_mean_size": 44.6}}}, {"quantity": "the net spin in the space that is nearer to the guest than to any other atom, in electrons", "methods_and_checks": ["These are calculated by DFT in VASP, in HSE06, a dielectric-dependent PBE0, r²SCAN and PBEsol, all at HSE06's static structure, with no spin–orbit coupling. Even in the hybrids, a small isotropic part can be off by tens of per cent or more for that reason, as each record's tests on radicals show. Each cell has one k-point. For the same spin density a coupling goes as 1/S. Against measured couplings, HSE06's median error in size was 7% for nuclei other than transition-metal guests' own, which passed our check, and 39% for those, which missed it: d³ and d⁵ ions were too small, and the d⁷ and d⁸ ions of Co, Ni and Cu too large."], "members": [{"member": "Pd_Al(0) in wurtzite AlN", "HSE06": 1.425, "DD-PBE0": 1.422, "r²SCAN": 1.372, "PBEsol": 1.291}, {"member": "Pd_Ga(0) in wurtzite GaN", "HSE06": 1.446, "DD-PBE0": 1.417, "r²SCAN": 1.383, "PBEsol": 1.306}, {"member": "Pd_Ga(0) in zinc-blende GaAs", "note": "another state is close", "HSE06": 0.883, "DD-PBE0": 0.812, "r²SCAN": 0.85, "PBEsol": 0.743}, {"member": "Pd_Ga(0) in zinc-blende GaP", "note": "another state is close", "HSE06": 0.918, "DD-PBE0": 0.859, "r²SCAN": 0.869, "PBEsol": 0.775}, {"member": "Pd_In(0) in zinc-blende InP", "note": "another state is close", "HSE06": 0.94, "DD-PBE0": 0.869, "r²SCAN": 0.882, "PBEsol": 0.774}, {"member": "Pd_Si(-1) in β-Si₃N₄", "note": "another state is close", "HSE06": 1.551, "DD-PBE0": 1.554, "r²SCAN": 1.478, "PBEsol": 1.376}, {"member": "Pd_Zn(+1) in wurtzite ZnO", "HSE06": 1.694, "DD-PBE0": 1.685, "r²SCAN": 1.599, "PBEsol": 1.508}], "agreement": {"margin": 0.02, "all methods": {"on_each_member's_sign": {"agree": 7, "disagree": 0}, "on_each_pair's_order": {"agree": 18, "disagree": 0, "too_close_to_tell": 3}}, "DD-PBE0 against HSE06": {"on_each_member's_sign": {"agree": 7, "disagree": 0}, "on_each_pair's_order": {"agree": 19, "disagree": 0, "too_close_to_tell": 2}, "mean_difference": -0.0341, "mean_absolute_difference_as_percent_of_the_mean_size": 2.8, "mean_absolute_difference_in_changes_between_members_as_percent_of_their_mean_size": 9.7}, "r²SCAN against HSE06": {"on_each_member's_sign": {"agree": 7, "disagree": 0}, "on_each_pair's_order": {"agree": 18, "disagree": 0, "too_close_to_tell": 3}, "mean_difference": -0.0606, "mean_absolute_difference_as_percent_of_the_mean_size": 4.8, "mean_absolute_difference_in_changes_between_members_as_percent_of_their_mean_size": 5.8}, "PBEsol against HSE06": {"on_each_member's_sign": {"agree": 7, "disagree": 0}, "on_each_pair's_order": {"agree": 19, "disagree": 0, "too_close_to_tell": 2}, "mean_difference": -0.155, "mean_absolute_difference_as_percent_of_the_mean_size": 12.2, "mean_absolute_difference_in_changes_between_members_as_percent_of_their_mean_size": 6.0}}}]}